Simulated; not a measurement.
{"reaction": "HfCp2Cl2 + B(OH)(OSiH3)2 → Hf(OB(OSiH3)2)CpCl2 + CpH", "site": "B(OH)(OSiH3)2 stands for boron's hydroxyl. The surface is silica.", "what": "Exchange. It breaks Hf–C and H–O, and makes Hf–O and H–C.", "abbreviations": {"CpH": "cyclopentadiene, C5H6", "Cp": "cyclopentadienyl, C5H5"}, "about": "In area-selective deposition, unwanted growth often starts at a few sites or flaws of the surface that should stay bare. This is one first reaction at such a site, of a precursor, a fragment of one, an inhibitor, a co-reactant or a by-product. The second reactant is a small molecule that stands for one site of a surface, and its other groups only cap the bonds that would go on into the solid. It's free in the gas, so it lacks the solid's stiffness, crowding and neighbouring sites, and a cap that bends round and binds can set a value or a trend. Each molecule is taken as a monomer, though some dimerise, as many of Al's do. The entropies and rates are those of two free molecules, so they don't give a chance of sticking to a surface. The reaction was listed by rule, so the same pair may react faster in another way, and its molecules may never have been made. A complex may be held by a cap, and needn't be the lowest. Formulas show which atoms were joined at the start, and no multiple bonds.", "method": {"program": "PySCF 2.15.1, in Gaussian basis sets with density fitting. Elements beyond Kr have scalar-relativistic core potentials, and lighter ones no relativity.", "search": "The learned potential OrbMol-v2 searched each molecule's shapes, conformers and spins. It sought the path from random guesses with the bonds half made, and by drawing the free molecules together, and followed each saddle down on both sides. Isomers of one complex are taken to interconvert freely.", "structures": "The lowest few forms of each molecule and the lowest path's saddles were relaxed in ωB97X-D3(BJ), in def2-TZVP with def2-SVP on C and H. So were that path's intermediates, and the reactants' complex and the deepest one where the potential binds them by over 34 kJ/mol, in one whole spin. That functional also gave the harmonic vibrations (by finite differences), the dipoles, the Mayer bond orders and the Hirshfeld charges, whose free atoms are spherical, spin-restricted Hartree–Fock ones.", "energies": "Single points on those structures in def2-TZVPD, with no counterpoise correction. ωB97M-V is the main method, and each molecule has the spin that is lowest in it. Open shells are unrestricted, and so is a singlet saddle, pair's complex or molecule with a partly filled d shell, where ωB97X-D3(BJ) finds that lower. Those states were tested for stability only in that functional, from which the others start. The d⁰ molecules of Cr, Ru and Os were tested too, unless a doubt says otherwise, but are taken as open shells only where all four functionals prefer that by 8 kJ/mol or more, since exact exchange favours it. Other singlet molecules are restricted and untested. r²SCAN has no exact exchange, and usually puts barriers too low. Spin–orbit coupling is left out, but for the levels of free O, OH and halogen atoms, which are from separate first-order PBE0 runs in our DFT code.", "thermal_terms": "Ideal gases at 1 bar, of rigid rotors with unscaled harmonic vibrations, each in one conformer. The entropy of modes under about 100 cm⁻¹ is damped by Grimme's formula. All the methods share these terms.", "rates": "Transition-state theory from the free reactants over each saddle, with Eckart's tunnelling. That is in series with their meeting, as hard spheres 5 Å across, and with the products' parting, by detailed balance with such a meeting (or for a single product, with its falling apart at kT/h). They're forward rates, in the limit of high pressure, with any complex in a steady state. An error of 10 kJ/mol changes one eightfold at 300 °C. The shared entropies' error can be tenfold too, and isn't in the spread."}, "known_errors": ["Against measurements on small molecules, ωB97M-V missed three of our five marks. Its reaction enthalpies are off by 7 kJ/mol on average (8%) in 27 cases with no transition metal, which passed, and by 20 (24%) in 14 with one, which missed. Its 16 rates of abstraction are off threefold on average, which passed. Its 12 other rates are off twentyfold, and their changes between like cases by 106%, which missed. The worst are its only two of transition metals: Ti(NMe2)4 with NH3 is ten million times too slow, for no known reason, and Fe(CO)4 with H2, which changes spin, 20,000 times too fast. Its 20 activation energies are off by 7 kJ/mol (42%), which missed. In that order CCSD(T), which lacks that Ti case, is off by 6%, 16%, elevenfold, eightfold and 21%. Four more cases have no calculated rate. Nearly all the rates are of silanes and germanes, and none is of Mo, W, Ru, Rh or Ir, nor of an exchange between centres, a silylation, an addition to an oxo or a transfer of O.", "In 47 random cases with a rate, most of them small, a separate search from other random starts gave one over ten times higher in 1 (2%), by 300,000 times, and over ten times lower in 2.", "DFT refines only the potential's lowest saddle for a stage, unless that fails. ", "No site's model was checked against a measurement on a surface. So a small difference between two sites may be chance."], "molecules": {"HfCp2Cl2": {"spin": "singlet", "reacting_bonds": ["Hf–C 2.48 Å, order 0.39; summed over that group's 5 donor atoms, 1.80"], "charges_e": ["Hf +0.51"], "dipole_D": 4.73, "symmetry_number": 2}, "B(OH)(OSiH3)2": {"spin": "singlet", "reacting_bonds": ["H–O 0.96 Å, order 0.91"], "dipole_D": 0.68, "symmetry_number": 1}, "Hf(OB(OSiH3)2)CpCl2": {"spin": "singlet", "reacting_bonds": ["Hf–O 1.94 Å, order 0.99"], "charges_e": ["Hf +0.65"], "dipole_D": 3.29, "symmetry_number": 1}, "CpH": {"spin": "singlet", "reacting_bonds": ["H–C 1.11 Å, order 0.92"], "dipole_D": 0.49, "symmetry_number": 2}}, "reaction_enthalpy_at_298_K_kJ_mol": {"ωB97M-V": -1.7, "PW6B95-D3(BJ)": 7.7, "PBE0-D3(BJ)": 0.2, "r²SCAN-D4": -10.9, "range": "18.6 kJ/mol, of values near zero", "signs": "differ"}, "of_which_zero_point_kJ_mol": -7.9, "reaction_entropy_at_298_K_J_mol_K": 21.4, "ωB97M-V_reaction_free_energy_at_1_bar_kJ_mol": {"100 °C": -8.7, "200 °C": -9.3, "300 °C": -9.7, "400 °C": -9.8}, "paths": [{"whole_spin": "singlet", "tries": 224, "path": "The lowest found. A lower one may exist.", "stages": [{"saddle_between": "the reactants' complex and the products' complex, by descents on the potential, whose saddle is like this one", "imaginary_mode_cm-1": "1225i", "enthalpy_over_the_free_reactants_at_298_K_kJ_mol": {"ωB97M-V": 70.6, "PW6B95-D3(BJ)": 76.5, "PBE0-D3(BJ)": 64.5, "r²SCAN-D4": 52.8, "range": "23.7 kJ/mol, 36% of their mean size", "signs": "agree"}, "of_which_zero_point_kJ_mol": -14.2, "entropy_at_298_K_J_mol_K": -195.4, "parting": ["Hf–C 2.55 Å, order 0.44; summed over that group's 5 donor atoms, 0.75", "H–O 1.27 Å, order 0.30"], "forming": ["Hf–O 2.11 Å, order 0.57", "H–C 1.36 Å, order 0.54"], "charge_on_the_first_reactants_atoms_e": 0.11, "structure_Å": "Hf 0.00 0.00 0.00; C 0.68 -0.18 -2.39; H 0.07 -0.82 -3.03; C 0.43 1.18 -2.12; H -0.39 1.77 -2.52; C 1.41 1.63 -1.19; H 1.47 2.63 -0.75; C 2.26 0.54 -0.89; H 3.09 0.56 -0.19; C 1.81 -0.58 -1.62; H 2.25 -1.58 -1.61; C -1.45 -3.06 1.50; H -2.38 -3.21 2.04; C -0.39 -2.29 1.91; H -0.31 -1.74 2.85; C 0.62 -2.32 0.86; H 1.65 -1.96 0.98; C 0.17 -3.17 -0.15; H 0.70 -3.42 -1.07; C -1.17 -3.55 0.16; H -1.74 -4.33 -0.36; Cl -1.71 1.67 0.29; Cl 1.05 0.65 2.07; O -1.61 -1.14 -0.75; H -1.54 -2.36 -0.40; B -2.74 -0.63 -1.36; O -2.61 0.05 -2.54; Si -3.78 0.96 -3.27; H -3.08 1.76 -4.31; H -4.79 0.08 -3.92; H -4.43 1.86 -2.30; O -3.98 -0.84 -0.84; Si -4.54 -1.20 0.68; H -3.62 -0.67 1.71; H -5.88 -0.58 0.81; H -4.66 -2.67 0.81"}], "lowest_complexes_found": [{"what": "the reactants' complex", "enthalpy_over_the_free_reactants_at_298_K_kJ_mol": {"ωB97M-V": -32.7, "PW6B95-D3(BJ)": -32.2, "PBE0-D3(BJ)": -32.3, "r²SCAN-D4": -29.4, "range": "3.3 kJ/mol, 10% of their mean size", "signs": "agree"}, "entropy_at_298_K_J_mol_K": -180.6, "parting": ["Hf–C 2.48 Å, order 0.40; summed over that group's 5 donor atoms, 1.85", "H–O 0.97 Å, order 0.87"], "forming": ["Hf–O 4.39 Å, order 0.00", "H–C 3.21 Å, order 0.00"], "charge_on_the_first_reactants_atoms_e": 0.07}]}], "rates": {"°C": [100, 200, 300, 400], "log10_rate_constant_cm3_per_molecule_and_s": {"ωB97M-V": [-26.1, -24.1, -22.8, -21.8], "PW6B95-D3(BJ)": [-27.0, -24.8, -23.3, -22.3], "PBE0-D3(BJ)": [-25.3, -23.5, -22.2, -21.3], "r²SCAN-D4": [-23.7, -22.2, -21.2, -20.4], "range": [3.3, 2.6, 2.1, 1.9]}, "ωB97M-V_log10_chance_per_collision": [-16.5, -14.6, -13.2, -12.3], "ωB97M-V_limited_at_300_°C_by": "a saddle", "ωB97M-V_tunnelling_factor_at_the_highest_saddle": [3.0, 1.9, 1.5, 1.4]}, "doubts": ["Some of these results are doubtful; see the notes after them."], "notes_on_the_results": {"doubts": ["On the potential the singlet saddle's descent towards the reactants stops in a strained form, about 42 kJ/mol over them. The way between the two wasn't sought, so the barrier may be higher."]}, "run_times": ["search over shapes, conformers and spins, with the learned potential OrbMol-v2, 3 runs (11 to 23 atoms): 20 to 182 s each on 4 vCPUs (AMD EPYC).", "ωB97X-D3(BJ) relaxations and vibrations, and single points in four functionals, in PySCF (23 atoms): 2,091 s on 16 vCPUs (AMD EPYC).", "ωB97X-D3(BJ) relaxations and vibrations, and single points in four functionals, in PySCF (13 atoms): 347 s on 8 vCPUs (AMD EPYC).", "search over shapes, conformers and spins, with the learned potential OrbMol-v2 (25 atoms): 110 s on 16 vCPUs (Intel Xeon).", "ωB97X-D3(BJ) relaxations and vibrations, and single points in four functionals, in PySCF (25 atoms): 3,444 s on 32 vCPUs (Intel Xeon).", "ωB97X-D3(BJ) relaxations and vibrations, and single points in four functionals, in PySCF (11 atoms): 154 s on 4 vCPUs (AMD EPYC).", "search for a reaction's path, with the learned potential OrbMol-v2, 2 runs (36 atoms): 2,388 to 3,487 s each on 16 vCPUs (AMD EPYC).", "ωB97X-D3(BJ) saddle search and vibrations, and single points in four functionals, in PySCF (36 atoms): 7,892 s on 32 vCPUs (AMD EPYC).", "ωB97X-D3(BJ) relaxation of a complex, its vibrations, and single points in four functionals, in PySCF (36 atoms): 9,969 s on 32 vCPUs (AMD EPYC)."]}